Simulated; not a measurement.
{"series": "Pairs of N on a site of O with a defect on a site of O in polar Hf0.5Zr0.5O2 with its cations ordered, at the charge +3", "what_changes": "the partner", "about": "These values are gathered from the members' own records, and the series may have further members that aren't given here. A pair of members is compared in the methods that have both. The methods disagree on it if two put it in opposite orders, each by more than any stated margin, and it's otherwise too close to tell if one is within that margin. Signs are counted likewise. A percentage is null where the mean size is within the margin. Agreement between methods doesn't show that they're right.", "quantities": [{"quantity": "the relaxation volume with the Fermi level tied to the conduction band's edge, in Å³", "methods_and_checks": ["Plane-wave PAW DFT, from supercells' stresses, with each method on its own lattice. Against measurements, and as a share of their mean size, HSE06 missed the volumes of 12 dopants in Si, Ge, GaAs and diamond by 20% on average, the pressure shifts of 16 levels in Si, Ge, GaAs and InP by 19%, and the traceless dipoles of 6 defects in Si and diamond by 26%, with every clear sign right. Most of those levels' shifts are largely the band's own. No other host was checked, and so no oxide or nitride."], "members": [{"member": "C on a site of O", "HSE06": 13.5, "DD-r²SCAN": 14.1, "r²SCAN": 14.2}, {"member": "N on a site of O", "HSE06": 17.8, "DD-r²SCAN": 18.0, "r²SCAN": 18.1}], "agreement": {"margin": 0.7, "all methods": {"on_each_member's_sign": {"agree": 2, "disagree": 0}, "on_each_pair's_order": {"agree": 1, "disagree": 0}}, "DD-r²SCAN against HSE06": {"on_each_member's_sign": {"agree": 2, "disagree": 0}, "on_each_pair's_order": {"agree": 1, "disagree": 0}, "mean_difference": 0.4, "mean_absolute_difference_as_percent_of_the_mean_size": 2.6, "mean_absolute_difference_in_changes_between_members_as_percent_of_their_mean_size": 9.3}, "r²SCAN against HSE06": {"on_each_member's_sign": {"agree": 2, "disagree": 0}, "on_each_pair's_order": {"agree": 1, "disagree": 0}, "mean_difference": 0.5, "mean_absolute_difference_as_percent_of_the_mean_size": 3.2, "mean_absolute_difference_in_changes_between_members_as_percent_of_their_mean_size": 9.3}}}]}